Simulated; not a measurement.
{"formula": "TaNb3S6", "space_group": "P6_322", "property": "Bader charges", "method": {"name": "r²SCAN, with Bader's analysis of the density", "program": "our DFT code", "known_error": "In our tests on over 100 crystals, our DFT code's and VASP's mean charges of an element differed by 0.01 e in the median, and by about 0.3 e at most, in perchlorates, where our DFT code's match a calculation with all the electrons."}, "notes": ["A Bader charge is not an oxidation state: in a salt it's usually smaller, and in an alloy it also counts how the atoms share the space.", "Our own script averages the atoms' charges, and gives any maximum of the density on a bond between two like atoms of a non-metal or metalloid to those atoms.", "The values leave out spin–orbit coupling.", "The remaining notes are on the crystal's structure and ground state.", "The magnetic orders were compared without spin–orbit coupling, which is strong on Ta, and can change which is lowest.", "r²SCAN can choose the wrong magnetic order, or give one to a crystal that really has none."], "caution": "The crystal's structure or ground state is in some doubt; see the notes after the results.", "structure": {"cell": {"a": 5.801, "c": 12.583}, "sites": [["Ta", "2c", "1/3", "2/3", 0.25], ["Nb", "2a", 0, 0, 0], ["Nb", "4f", "1/3", "2/3", 0.5028], ["S", "12i", -0.0027, 0.3315, 0.6252]], "relaxed_in": "r²SCAN", "starting_structure": "a guess, made by putting other elements into another crystal's structure, and relaxing or resizing it with learned potentials"}, "values": {"mean_charges_e": {"Ta": 1.74, "Nb": 1.5, "S": -1.04}, "mean_basin_volumes_Å3": {"Ta": 14.0, "Nb": 13.4, "S": 21.5}}, "ground_state": {"method": "r²SCAN", "program": "our DFT code", "energy_above_hull_meV_per_atom": 41, "magnetic_order": "antiferromagnetic"}, "notes_on_the_results": {"notes": ["The remaining notes are on the crystal's structure and ground state.", "Without a U, the gap in r²SCAN of a compound with moments on an open d shell can be several times too narrow."]}, "run_times": {"this_property": ["Our DFT code, r²SCAN single point with Bader charges (20 atoms, 147 k-points, spin-polarised): 42 s on 16 vCPUs (AMD EPYC)."]}}